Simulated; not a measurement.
{"series": "Local modes of B_Si–C_Si in 3C-SiC, by charge", "what_changes": "the charge", "about": "These values are gathered from the members' own records, and the series may have further members that aren't given here. A pair of members is compared in the methods that have both. The methods disagree on it if two put it in opposite orders, each by more than any stated margin, and it's otherwise too close to tell if one is within that margin. Signs are counted likewise. A percentage is null where the mean size is within the margin. Agreement between methods doesn't show that they're right.", "quantities": [{"quantity": "the harmonic wavenumber of the highest local vibrational mode of the defect's light atoms and their neighbours, in cm⁻¹", "methods_and_checks": ["Plane-wave PAW DFT in VASP, by finite displacements, in cells of 64 to 224 sites. Each method relaxes the defect itself, on one fixed lattice. A mode counts as local only outside the host's phonon bands, so a defect with none may still vibrate faster than one whose mode lies in a gap between them. Another method's value is for the mode that is highest in r²SCAN, though it may not be that method's own highest. It's r²SCAN's value times their ratio, which may be from a smaller cell or fewer k-points. A small v is a vacancy. For modes of heavier atoms, r²SCAN passed a check against 45 measured lines in semiconductors, with none in an oxide. It found no mode for one. Its harmonic values of the rest were 2.0% off on average and 9% at worst, and its changes between defects in one host were 8% off, with the right sign in 269 of the 270 that were over 3%. HSE06 was about 2% off, and PBEsol and RPBE 3 to 4% too low."], "members": [{"member": "0", "note": "In r²SCAN it lies in the gap between the host's phonon bands, from 644 to 743 cm⁻¹. It's mostly a motion of the atoms about the light ones.", "r²SCAN": 715.0, "HSE06": 722.0, "PBEsol": 707.0, "RPBE": 712.0}, {"member": "+1", "note": "In r²SCAN it lies 9% above the host's phonon bands. The light atom with the largest share is C (53%), which is nearest to C at 1.50 Å and C at 1.63 Å. Its form may be metastable in r²SCAN.", "r²SCAN": 1056.0, "HSE06": 1141.0, "PBEsol": 1018.0, "RPBE": 1013.0}], "agreement": {"margin": 10.0, "all methods": {"on_each_member's_sign": {"agree": 2, "disagree": 0}, "on_each_pair's_order": {"agree": 1, "disagree": 0}}, "HSE06 against r²SCAN": {"on_each_member's_sign": {"agree": 2, "disagree": 0}, "on_each_pair's_order": {"agree": 1, "disagree": 0}, "mean_difference": 46.0, "mean_absolute_difference_as_percent_of_the_mean_size": 5.2, "mean_absolute_difference_in_changes_between_members_as_percent_of_their_mean_size": 22.9}, "PBEsol against r²SCAN": {"on_each_member's_sign": {"agree": 2, "disagree": 0}, "on_each_pair's_order": {"agree": 1, "disagree": 0}, "mean_difference": -23.0, "mean_absolute_difference_as_percent_of_the_mean_size": 2.6, "mean_absolute_difference_in_changes_between_members_as_percent_of_their_mean_size": 8.8}, "RPBE against r²SCAN": {"on_each_member's_sign": {"agree": 2, "disagree": 0}, "on_each_pair's_order": {"agree": 1, "disagree": 0}, "mean_difference": -23.0, "mean_absolute_difference_as_percent_of_the_mean_size": 2.6, "mean_absolute_difference_in_changes_between_members_as_percent_of_their_mean_size": 11.7}}}]}